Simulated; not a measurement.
{"series": "Diffusion of Al along grain boundaries of Rh (fcc)", "what_changes": "the boundary", "about": "These values are gathered from the members' own records, and the series may have further members that aren't given here. A pair of members is compared in the methods that have both. The methods disagree on it if two put it in opposite orders, each by more than any stated margin, and it's otherwise too close to tell if one is within that margin. Signs are counted likewise. A percentage is null where the mean size is within the margin. Agreement between methods doesn't show that they're right.", "quantities": [{"quantity": "activation energy in the easiest direction, in eV", "methods_and_checks": ["r²SCAN forms and saddles in the DFT code, from a learned potential's search, with the other methods as single points on those structures, scaled to their own lattices. They're at 0 K, with one defect in a small periodic cell. Each activation energy counts from the lowest state in its own cell, so a boundary that binds the mover can have a higher one than the crystal and still carry more. H, B, C, N and O were made to travel only as interstitials. This sort missed its lab check, of activation energies in metals. Differences between guests in one metal were off by 0.41 eV, or 148% of their measured size. Differences between metals' self-diffusion were off by 0.50 eV, or 54% of their measured size. Most guests' measurements are of the triple product, which includes segregation, and were compared with the route's top over the guest in the perfect crystal. The median of three of our higher-energy boundaries stood for a polycrystal. Each was taken in its easiest direction, though a real polycrystal needs the harder ones too."], "members": [{"member": "Σ3 (111)[1-10] symmetric tilt boundary", "r²SCAN": 3.24, "PBEsol": 3.61, "RPBE": 3.02}, {"member": "Σ11 (113)[1-10] symmetric tilt boundary", "r²SCAN": 2.36, "PBEsol": 2.59, "RPBE": 2.19}, {"member": "Σ3 (112)[1-10] symmetric tilt boundary", "r²SCAN": 2.45, "PBEsol": 2.67, "RPBE": 2.24}, {"member": "Σ9 (221)[1-10] symmetric tilt boundary", "r²SCAN": 1.69, "PBEsol": 1.79, "RPBE": 1.54}, {"member": "Σ5 (001) twist boundary", "r²SCAN": 1.77, "PBEsol": 1.89, "RPBE": 1.61}, {"member": "Σ9 (114)[1-10] symmetric tilt boundary", "r²SCAN": 2.42, "PBEsol": 2.69, "RPBE": 2.24}, {"member": "Σ7 (321)[-111] symmetric tilt boundary", "r²SCAN": 1.9, "PBEsol": 2.05, "RPBE": 1.73}, {"member": "Σ5 (210)[001] symmetric tilt boundary", "r²SCAN": 1.74, "PBEsol": 1.91, "RPBE": 1.6}, {"member": "Σ5 (310)[001] symmetric tilt boundary", "r²SCAN": 1.38, "PBEsol": 1.46, "RPBE": 1.25}], "agreement": {"margin": 0.05, "all methods": {"on_each_member's_sign": {"agree": 9, "disagree": 0}, "on_each_pair's_order": {"agree": 31, "disagree": 0, "too_close_to_tell": 5}}, "PBEsol against r²SCAN": {"on_each_member's_sign": {"agree": 9, "disagree": 0}, "on_each_pair's_order": {"agree": 33, "disagree": 0, "too_close_to_tell": 3}, "mean_difference": 0.19, "mean_absolute_difference_as_percent_of_the_mean_size": 9.0, "mean_absolute_difference_in_changes_between_members_as_percent_of_their_mean_size": 16.8}, "RPBE against r²SCAN": {"on_each_member's_sign": {"agree": 9, "disagree": 0}, "on_each_pair's_order": {"agree": 31, "disagree": 0, "too_close_to_tell": 5}, "mean_difference": -0.17, "mean_absolute_difference_as_percent_of_the_mean_size": 8.1, "mean_absolute_difference_in_changes_between_members_as_percent_of_their_mean_size": 5.5}}}, {"quantity": "segregation energy of the lowest state, in eV (negative where it's bound)", "methods_and_checks": ["r²SCAN forms and saddles in the DFT code, from a learned potential's search, with the other methods as single points on those structures, scaled to their own lattices. They're at 0 K, with one defect in a small periodic cell. Each activation energy counts from the lowest state in its own cell, so a boundary that binds the mover can have a higher one than the crystal and still carry more. H, B, C, N and O were made to travel only as interstitials. This sort missed its lab check, of activation energies in metals. Differences between guests in one metal were off by 0.41 eV, or 148% of their measured size. Differences between metals' self-diffusion were off by 0.50 eV, or 54% of their measured size. Most guests' measurements are of the triple product, which includes segregation, and were compared with the route's top over the guest in the perfect crystal. The median of three of our higher-energy boundaries stood for a polycrystal. Each was taken in its easiest direction, though a real polycrystal needs the harder ones too."], "members": [{"member": "Σ3 (111)[1-10] symmetric tilt boundary", "r²SCAN": -0.08, "PBEsol": -0.08, "RPBE": -0.07}, {"member": "Σ11 (113)[1-10] symmetric tilt boundary", "r²SCAN": -0.1, "PBEsol": -0.13, "RPBE": -0.1}, {"member": "Σ3 (112)[1-10] symmetric tilt boundary", "r²SCAN": -0.09, "PBEsol": -0.11, "RPBE": -0.09}, {"member": "Σ9 (221)[1-10] symmetric tilt boundary", "r²SCAN": -0.09, "PBEsol": -0.08, "RPBE": -0.07}, {"member": "Σ5 (001) twist boundary", "r²SCAN": -0.13, "PBEsol": -0.19, "RPBE": -0.14}, {"member": "Σ9 (114)[1-10] symmetric tilt boundary", "r²SCAN": -0.18, "PBEsol": -0.19, "RPBE": -0.16}, {"member": "Σ7 (321)[-111] symmetric tilt boundary", "r²SCAN": -0.12, "PBEsol": -0.19, "RPBE": -0.14}, {"member": "Σ5 (210)[001] symmetric tilt boundary", "r²SCAN": -0.28, "PBEsol": -0.35, "RPBE": -0.27}, {"member": "Σ5 (310)[001] symmetric tilt boundary", "r²SCAN": -0.14, "PBEsol": -0.21, "RPBE": -0.16}], "agreement": {"margin": 0.05, "all methods": {"on_each_member's_sign": {"agree": 9, "disagree": 0}, "on_each_pair's_order": {"agree": 13, "disagree": 0, "too_close_to_tell": 23}}, "PBEsol against r²SCAN": {"on_each_member's_sign": {"agree": 9, "disagree": 0}, "on_each_pair's_order": {"agree": 13, "disagree": 0, "too_close_to_tell": 23}, "mean_difference": -0.0356, "mean_absolute_difference_as_percent_of_the_mean_size": 28.1, "mean_absolute_difference_in_changes_between_members_as_percent_of_their_mean_size": 57.5}, "RPBE against r²SCAN": {"on_each_member's_sign": {"agree": 9, "disagree": 0}, "on_each_pair's_order": {"agree": 13, "disagree": 0, "too_close_to_tell": 23}, "mean_difference": 0.00111, "mean_absolute_difference_as_percent_of_the_mean_size": 9.1, "mean_absolute_difference_in_changes_between_members_as_percent_of_their_mean_size": 27.5}}}, {"quantity": "activation energy in the easiest direction less the perfect crystal's, in eV", "methods_and_checks": ["r²SCAN forms and saddles in the DFT code, from a learned potential's search, with the other methods as single points on those structures, scaled to their own lattices. They're at 0 K, with one defect in a small periodic cell. Each activation energy counts from the lowest state in its own cell, so a boundary that binds the mover can have a higher one than the crystal and still carry more. H, B, C, N and O were made to travel only as interstitials. This sort missed its lab check, of activation energies in metals. Differences between guests in one metal were off by 0.41 eV, or 148% of their measured size. Differences between metals' self-diffusion were off by 0.50 eV, or 54% of their measured size. Most guests' measurements are of the triple product, which includes segregation, and were compared with the route's top over the guest in the perfect crystal. The median of three of our higher-energy boundaries stood for a polycrystal. Each was taken in its easiest direction, though a real polycrystal needs the harder ones too."], "members": [{"member": "Σ3 (111)[1-10] symmetric tilt boundary", "r²SCAN": -0.22, "PBEsol": -0.2, "RPBE": -0.18}, {"member": "Σ11 (113)[1-10] symmetric tilt boundary", "r²SCAN": -1.11, "PBEsol": -1.22, "RPBE": -1.02}, {"member": "Σ3 (112)[1-10] symmetric tilt boundary", "r²SCAN": -1.02, "PBEsol": -1.14, "RPBE": -0.96}, {"member": "Σ9 (221)[1-10] symmetric tilt boundary", "r²SCAN": -1.78, "PBEsol": -2.02, "RPBE": -1.67}, {"member": "Σ5 (001) twist boundary", "r²SCAN": -1.7, "PBEsol": -1.92, "RPBE": -1.6}, {"member": "Σ9 (114)[1-10] symmetric tilt boundary", "r²SCAN": -1.05, "PBEsol": -1.13, "RPBE": -0.96}, {"member": "Σ7 (321)[-111] symmetric tilt boundary", "r²SCAN": -1.57, "PBEsol": -1.76, "RPBE": -1.48}, {"member": "Σ5 (210)[001] symmetric tilt boundary", "r²SCAN": -1.73, "PBEsol": -1.9, "RPBE": -1.61}, {"member": "Σ5 (310)[001] symmetric tilt boundary", "r²SCAN": -2.09, "PBEsol": -2.35, "RPBE": -1.95}], "agreement": {"margin": 0.05, "all methods": {"on_each_member's_sign": {"agree": 9, "disagree": 0}, "on_each_pair's_order": {"agree": 33, "disagree": 0, "too_close_to_tell": 3}}, "PBEsol against r²SCAN": {"on_each_member's_sign": {"agree": 9, "disagree": 0}, "on_each_pair's_order": {"agree": 33, "disagree": 0, "too_close_to_tell": 3}, "mean_difference": -0.152, "mean_absolute_difference_as_percent_of_the_mean_size": 11.5, "mean_absolute_difference_in_changes_between_members_as_percent_of_their_mean_size": 16.1}, "RPBE against r²SCAN": {"on_each_member's_sign": {"agree": 9, "disagree": 0}, "on_each_pair's_order": {"agree": 33, "disagree": 0, "too_close_to_tell": 3}, "mean_difference": 0.0933, "mean_absolute_difference_as_percent_of_the_mean_size": 6.8, "mean_absolute_difference_in_changes_between_members_as_percent_of_their_mean_size": 5.4}}}, {"quantity": "activation energy of that mover's dilute flux in the easiest direction less the perfect crystal's, in eV (with the segregation energy counted)", "methods_and_checks": ["r²SCAN forms and saddles in the DFT code, from a learned potential's search, with the other methods as single points on those structures, scaled to their own lattices. They're at 0 K, with one defect in a small periodic cell. Each activation energy counts from the lowest state in its own cell, so a boundary that binds the mover can have a higher one than the crystal and still carry more. H, B, C, N and O were made to travel only as interstitials. This sort missed its lab check, of activation energies in metals. Differences between guests in one metal were off by 0.41 eV, or 148% of their measured size. Differences between metals' self-diffusion were off by 0.50 eV, or 54% of their measured size. Most guests' measurements are of the triple product, which includes segregation, and were compared with the route's top over the guest in the perfect crystal. The median of three of our higher-energy boundaries stood for a polycrystal. Each was taken in its easiest direction, though a real polycrystal needs the harder ones too."], "members": [{"member": "Σ3 (111)[1-10] symmetric tilt boundary", "r²SCAN": -0.31, "PBEsol": -0.27, "RPBE": -0.25}, {"member": "Σ11 (113)[1-10] symmetric tilt boundary", "r²SCAN": -1.2, "PBEsol": -1.35, "RPBE": -1.12}, {"member": "Σ3 (112)[1-10] symmetric tilt boundary", "r²SCAN": -1.11, "PBEsol": -1.25, "RPBE": -1.05}, {"member": "Σ9 (221)[1-10] symmetric tilt boundary", "r²SCAN": -1.87, "PBEsol": -2.11, "RPBE": -1.74}, {"member": "Σ5 (001) twist boundary", "r²SCAN": -1.83, "PBEsol": -2.11, "RPBE": -1.74}, {"member": "Σ9 (114)[1-10] symmetric tilt boundary", "r²SCAN": -1.22, "PBEsol": -1.32, "RPBE": -1.12}, {"member": "Σ7 (321)[-111] symmetric tilt boundary", "r²SCAN": -1.68, "PBEsol": -1.95, "RPBE": -1.62}, {"member": "Σ5 (210)[001] symmetric tilt boundary", "r²SCAN": -2.0, "PBEsol": -2.25, "RPBE": -1.88}, {"member": "Σ5 (310)[001] symmetric tilt boundary", "r²SCAN": -2.23, "PBEsol": -2.55, "RPBE": -2.11}], "agreement": {"margin": 0.05, "all methods": {"on_each_member's_sign": {"agree": 9, "disagree": 0}, "on_each_pair's_order": {"agree": 34, "disagree": 0, "too_close_to_tell": 2}}, "PBEsol against r²SCAN": {"on_each_member's_sign": {"agree": 9, "disagree": 0}, "on_each_pair's_order": {"agree": 34, "disagree": 0, "too_close_to_tell": 2}, "mean_difference": -0.19, "mean_absolute_difference_as_percent_of_the_mean_size": 13.3, "mean_absolute_difference_in_changes_between_members_as_percent_of_their_mean_size": 19.0}, "RPBE against r²SCAN": {"on_each_member's_sign": {"agree": 9, "disagree": 0}, "on_each_pair's_order": {"agree": 34, "disagree": 0, "too_close_to_tell": 2}, "mean_difference": 0.0911, "mean_absolute_difference_as_percent_of_the_mean_size": 6.1, "mean_absolute_difference_in_changes_between_members_as_percent_of_their_mean_size": 4.9}}}]}